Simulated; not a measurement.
{"reaction": "PtF6 + Si2H6 → PtHF5 + SiH3SiH2F", "what": "Exchange of ligands in the gas: F on Pt changes places with H on the Si of Si2H6.", "about": "One reaction of two uncharged molecules in the gas. The first is a precursor for atomic layer or chemical vapour deposition, a fragment of one or the product of its earlier exchanges, and the other a co-reactant, etchant, by-product or radical that it may meet. Such reactions run where doses overlap, and are only analogues of those on a surface. The reaction was listed by rule, so the same pair may react faster in another way, and its molecules may never have been made. Each is taken as a monomer, though some, such as BH3 and many of Al's, dimerise. Formulas show which atoms are joined, and no multiple bonds.", "method": {"program": "PySCF 2.15.1, in Gaussian basis sets with density fitting. Elements beyond Kr have scalar-relativistic core potentials, and lighter ones no relativity.", "search": "The learned potential OrbMol-v2 searched each molecule's shapes, conformers and spins. It sought the path from random guesses with the bonds half made, and by drawing the free molecules together, and followed each saddle down on both sides. Isomers of one complex are taken to interconvert freely.", "structures": "The lowest few forms of each molecule and the lowest path's saddles were relaxed in ωB97X-D3(BJ), in def2-TZVP with def2-SVP on C and H. So were that path's intermediates, and the reactants' complex and the deepest one where the potential binds them by over 34 kJ/mol, in one whole spin. That functional also gave the harmonic vibrations (by finite differences), the dipoles, the Mayer bond orders and the Hirshfeld charges, whose free atoms are spherical, spin-restricted Hartree–Fock ones.", "energies": "Single points on those structures in def2-TZVPD, with no counterpoise correction. ωB97M-V is the main method, and each molecule has the spin that is lowest in it. Open shells are unrestricted, and so is a singlet saddle, pair's complex or molecule with a partly filled d shell, where ωB97X-D3(BJ) finds that lower. Those states were tested for stability only in that functional, from which the others start. The d⁰ molecules of Cr, Ru and Os were tested too, unless a doubt says otherwise, but are taken as open shells only where all four functionals prefer that by 8 kJ/mol or more, since exact exchange favours it. Other singlet molecules are restricted and untested. r²SCAN has no exact exchange, and usually puts barriers too low. Spin–orbit coupling is left out, but for the levels of free O, OH and halogen atoms, which are from separate first-order PBE0 runs in our DFT code.", "CCSD(T)": "On restricted Hartree–Fock orbitals with a frozen core, in def2-TZVPP, plus MP2's change on going to def2-QZVPP. It isn't extrapolated to a complete basis. Transition metals' outer s and p shells, and the d shells of Ga to Br and In to I, are correlated in these valence bases with no counterpoise correction, which overbinds their saddles and complexes (by up to 26 kJ/mol, or 39%, in a few tests in MP2).", "thermal_terms": "Ideal gases at 1 bar, of rigid rotors with unscaled harmonic vibrations, each in one conformer. The entropy of modes under about 100 cm⁻¹ is damped by Grimme's formula. All the methods share these terms."}, "known_errors": ["Against measurements on small molecules, ωB97M-V missed three of our five marks. Its reaction enthalpies are off by 7 kJ/mol on average (8%) in 27 cases with no transition metal, which passed, and by 20 (24%) in 14 with one, which missed. Its 16 rates of abstraction are off threefold on average, which passed. Its 12 other rates are off twentyfold, and their changes between like cases by 106%, which missed. The worst are its only two of transition metals: Ti(NMe2)4 with NH3 is ten million times too slow, for no known reason, and Fe(CO)4 with H2, which changes spin, 20,000 times too fast. Its 20 activation energies are off by 7 kJ/mol (42%), which missed. In that order CCSD(T), which lacks that Ti case, is off by 6%, 16%, elevenfold, eightfold and 21%. Four more cases have no calculated rate. Nearly all the rates are of silanes and germanes, and none is of Mo, W, Ru, Rh or Ir, nor of an exchange between centres, a silylation, an addition to an oxo or a transfer of O.", "In 47 random cases with a rate, most of them small, a separate search from other random starts gave one over ten times higher in 1 (2%), by 300,000 times, and over ten times lower in 2.", "DFT refines only the potential's lowest saddle for a stage, unless that fails. "], "molecules": {"PtF6": {"spin": "triplet", "other_spins_over_it_kJ_mol": {"singlet, as one determinant that mixes spins (⟨S²⟩ is 1.00 in ωB97M-V), so the pure spin's gap can be twice this": {"ωB97M-V": 18.5, "PW6B95-D3(BJ)": 15.6, "PBE0-D3(BJ)": 16.4, "r²SCAN-D4": 15.9}}, "reacting_bonds": ["Pt–F 1.82 Å, order 0.93"], "charges_e": ["Pt +1.05"], "dipole_D": 0.0, "symmetry_number": 24}, "Si2H6": {"spin": "singlet", "reacting_bonds": ["Si–H 1.49 Å, order 0.95"], "charges_e": ["Si +0.20"], "dipole_D": 0.0, "symmetry_number": 6}, "PtHF5": {"spin": "triplet", "other_spins_over_it_kJ_mol": {"singlet, as one determinant that mixes spins (⟨S²⟩ is 1.00 in ωB97M-V), so the pure spin's gap can be twice this": {"ωB97M-V": 7.3, "PW6B95-D3(BJ)": 27.7, "PBE0-D3(BJ)": 31.5, "r²SCAN-D4": 69.2}}, "reacting_bonds": ["Pt–H 1.54 Å, order 0.87"], "charges_e": ["Pt +0.90"], "dipole_D": 2.25, "symmetry_number": 1}, "SiH3SiH2F": {"spin": "singlet", "reacting_bonds": ["Si–F 1.61 Å, order 1.06"], "charges_e": ["Si +0.33"], "dipole_D": 1.31, "symmetry_number": 1}}, "reaction_enthalpy_at_298_K_kJ_mol": {"ωB97M-V": -227.5, "PW6B95-D3(BJ)": -217.5, "PBE0-D3(BJ)": -209.6, "r²SCAN-D4": -189.0, "CCSD(T)": -206.8, "range": "38.5 kJ/mol, 18% of their mean size", "signs": "agree"}, "of_which_zero_point_kJ_mol": 0.3, "reaction_entropy_at_298_K_J_mol_K": 56.9, "ωB97M-V_reaction_free_energy_at_1_bar_kJ_mol": {"100 °C": -248.5, "200 °C": -253.7, "300 °C": -258.9, "400 °C": -264.1}, "paths": [{"whole_spin": "triplet", "tries": 240, "path": "None was found, which doesn't show that the reaction is slow.", "lowest_complexes_found": [{"what": "the reactants' complex", "enthalpy_over_the_free_reactants_at_298_K_kJ_mol": {"ωB97M-V": -257.3, "PW6B95-D3(BJ)": -237.2, "PBE0-D3(BJ)": -220.1, "r²SCAN-D4": -181.5, "range": "75.8 kJ/mol, 34% of their mean size", "signs": "agree"}, "entropy_at_298_K_J_mol_K": -106.7, "parting": ["Pt–F 2.07 Å, order 0.31", "Si–H 1.47 Å, order 0.94"], "forming": ["Pt–H 3.51 Å, order 0.00", "Si–F 1.73 Å, order 0.67"], "charge_on_the_first_reactants_atoms_e": -0.36, "spin_on_them": 1.03}]}], "doubts": ["An open 5d shell has strong spin–orbit coupling, which is left out, and can move these energies by tens of kJ/mol.", "Some of these results are doubtful; see the notes after them."], "notes_on_the_results": {"doubts": ["CCSD(T) is unsure for PtHF5, whose T1 diagnostic is 0.069.", "In ωB97X-D3(BJ) PtHF5 has a singlet form at least 264 kJ/mol lower, in which a new F–H bond has formed, so it may not last."]}, "run_times": ["search over shapes, conformers and spins, with the learned potential OrbMol-v2, 4 runs (7 to 8 atoms): 16 to 32 s each on 4 vCPUs (AMD EPYC, Intel Xeon).", "ωB97X-D3(BJ) relaxations and vibrations, and single points in four functionals, in PySCF, 2 runs (7 atoms): 4,288 to 4,591 s each on 16 vCPUs (AMD EPYC).", "ωB97X-D3(BJ) relaxations and vibrations, and single points in four functionals, in PySCF, 2 runs (8 atoms): 60 to 95 s each on 4 vCPUs (AMD EPYC).", "search for a reaction's path, with the learned potential OrbMol-v2, 2 runs (15 atoms): 499 to 1,032 s each on 16 vCPUs (AMD EPYC).", "ωB97X-D3(BJ) relaxation of a complex, in PySCF (15 atoms): 2,126 s on 16 vCPUs (AMD EPYC).", "ωB97X-D3(BJ) relaxation of a complex, its vibrations, and single points in four functionals, in PySCF (15 atoms): 2,401 s on 16 vCPUs (AMD EPYC).", "CCSD(T) in a triple-zeta basis, and MP2 in that and a quadruple-zeta one, in PySCF, 2 runs (7 atoms): 3,444 to 5,432 s each on 16 vCPUs (AMD EPYC).", "CCSD(T) in a triple-zeta basis, and MP2 in that and a quadruple-zeta one, in PySCF, 2 runs (8 atoms): 59 to 89 s each on 4 vCPUs (AMD EPYC)."]}